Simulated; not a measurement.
{"property": "local vibrational modes of a defect", "host": "monoclinic HfO₂", "formula": "HfO2", "defect": "N on a site of O paired with S on a site of O", "symbol": "N_O–S_O", "charge": "+1", "space_group_of_the_host": "P2_1/c", "series": ["Local modes of N on a site of O paired with another defect, in monoclinic HfO₂", "Local modes of N_O–S_O in monoclinic HfO₂, by charge", "Local modes of N_O–S_O(+1) across hosts"], "method": "Every value is calculated by DFT, and not measured, in the plane-wave PAW program VASP 6.6.1, and is in the meta-GGA r²SCAN unless it's under another method's name. The cell has 96 sites, on the lattice of r²SCAN in our DFT code, with one mean-value k-point, a cutoff of 500 eV and the PAW files Hf_sv_GW, N_GW_new, O_GW_new and S_GW. Its charge has a uniform background, and its forces no correction for that. Each run began with a rough one in PBEsol, from neutral atoms, whose mismatch in charge can set off a BRMIX warning there. The form and spin that it starts from were the lowest at this charge in HSE06, in a search of many sites, shapes and spins in our DFT code, on an earlier build, in which this charge is stable for some Fermi levels. That leaves out states whose carrier spreads into the host's bands. Such a search misses a lower form in about 4% of cases. r²SCAN relaxed that start, and moved each light atom (S#2 and N#1) by ±0.02 Å along three axes. The other force constants began as the perfect supercell's in r²SCAN, with guessed springs for new bonds. Those that a local mode needs were then calculated, by further moves along it, until at least 95% of it lay along calculated moves. That analysis is by our own code. To compare methods, the screened hybrid HSE06 and the GGAs PBEsol and RPBE were each set to relax the defect in that cell, and to move it there along the highest of those modes, up to three (only the highest of a degenerate set), allowing for a small change in their shape. All keep that one lattice. Each method's own would change its values. There is no dispersion term, spin–orbit coupling, temperature or zero-point expansion of the lattice.", "lab_check": "For modes of heavier atoms, r²SCAN passed a check against 45 measured lines in semiconductors, with none in an oxide. It found no mode for one. Its harmonic values of the rest were 2.0% off on average and 9% at worst, and its changes between defects in one host were 8% off, with the right sign in 269 of the 270 that were over 3%. HSE06 was about 2% off, and PBEsol and RPBE 3 to 4% too low. Over both H and heavier atoms, 45 isotope shifts were 4.6% off. Most of the measured lines were read in abstracts, reviews and tables, and no mode in a gap of the host's bands was among them.", "known_error": "In 95 defects in oxides, nitrides and other crystals with wide gaps, a cell of about twice this size changed local modes by 0.5% on average and 2.6% at most, but for one that relaxed otherwise. A 2×2×2 k-mesh changed those of about 120 defects by 0.2% on average and 3% at most. Harder PAW files at 950 eV changed 115 defects' modes by 0.5% on average and 7% at most. Moving every atom changed three defects' by at most 0.2%. A mode near a band's edge can count as local in one cell and not in another, and one can be missed if it's weakly localised, above all in a gap, or if it lies mostly on a displaced neighbour. Under 1,000 cm⁻¹ HSE06's values, which come from its forces, are now and then rough. ", "definitions": "A local mode here lies outside the perfect crystal's phonon bands (over 1% above their top, or in a gap and 2.5% clear of them), and has at least 30% of its kinetic energy on the light atoms and their neighbours. The defect's other atoms may have modes of their own, which are given apart, and only where they were calculated and lie over 2% above the bands. The point group is that of the atoms within about 3 Å of the defect, to 0.05 Å. Modes that it makes degenerate are given as one, at their mean, since the cell's shape and its k-points can split them, and can lower the point group too. Wavenumbers are harmonic unless they're called anharmonic, and are for each element's commonest isotope. Whether a mode shows in infrared absorption or Raman scattering isn't calculated. A light atom's force constants and own wavenumbers are with every other atom held, along its three principal axes, and aren't lines of a spectrum. Its quartiles are those of the wavenumbers among which its kinetic energy along that axis is shared once all atoms move. Inside the host's bands these are rough, since they rest mostly on the perfect crystal's force constants, and are no sharp lines. A small v is a vacancy.", "notes": ["In its shape's description a list of an atom's neighbours stops at twelve, so more can lie within its range of lengths."], "structure_in_r²SCAN": {"shape": "One N lies on a 3-fold site of O, with 1 S at 1.72 Å, 3 Hf at 2.11 to 2.22 Å and 2 O at 2.56 to 2.64 Å. One S lies between the sites, with 1 N at 1.72 Å, 3 Hf at 2.42 to 2.57 Å and 8 O at 2.61 to 3.06 Å. A 3-fold site of O is empty, 2.65 Å from the N and 1.30 Å from the S. Those two atoms are 1.72 Å apart.", "point_group": "C1", "atoms_Å": {"N#1": "0.000 0.000 0.000", "S#2": "0.160 -1.155 -1.269", "Hf#3": "1.712 1.178 0.356", "Hf#4": "-1.295 -1.507 0.825", "Hf#5": "-0.968 0.930 -1.768", "Hf#6": "2.342 -1.956 -2.187", "O#7": "0.918 1.757 -1.615", "O#8": "1.083 -3.575 -1.611", "O#9": "-2.493 -0.359 -0.796", "O#10": "2.840 -0.417 -0.811", "O#11": "0.441 -2.610 1.142", "O#12": "-1.964 -2.986 -0.575", "O#13": "-1.791 -0.276 -3.410"}, "largest_force_left_eV/Å": 0.009}, "electrons_in_r²SCAN": {"net_spin_μB": 0, "least_gap_within_one_spin_at_the_k_point_eV": 3.4, "energies_of_other_net_spins_above_it_unrelaxed_eV": {"2 μB": 3.14}}, "top_of_the_host's_phonon_bands_in_r²SCAN": "820 cm⁻¹, from the force constants of a perfect cell of 144 sites. Those lack the long-range field of the longest longitudinal optical waves, which may lie higher, or in a gap. Without that field a gap among the optical bands can also close, and a mode in it then isn't listed.", "local_modes": [{"r²SCAN_wavenumber_cm⁻¹": 844, "degeneracy": 1, "lies": "3% above the host's phonon bands, but so near them that the longest longitudinal optical waves, which the cell lacks, may reach it", "shares_of_its_kinetic_energy": {"N#1": 0.79, "S#2": 0.1}, "moves_for_a_longest_of_1": {"N#1": "0.54 0.74 0.40", "S#2": "0.02 -0.16 -0.17", "O#7": "-0.02 -0.08 0.12", "O#9": "-0.06 0.00 -0.03", "O#10": "-0.01 0.06 0.05"}, "changes_of_bonds_with_those_moves": {"N#1–S#2": 0.97, "S#2–Hf#5": 0.11, "S#2–Hf#6": -0.13, "S#2–Hf#4": 0.13, "S#2–O#8": -0.18, "S#2–O#9": 0.14, "N#1–Hf#3": -0.94, "N#1–Hf#4": 0.71, "N#1–Hf#5": 0.25, "N#1–O#7": -0.59}, "isotopes_in_r²SCAN": [{"change": "³⁴S in place of ³²S at S#2", "wavenumber_cm⁻¹": 841, "shift_cm⁻¹": -2.4}, {"change": "¹⁵N in place of ¹⁴N at N#1", "no_value": "It then mixes with other modes, or no longer counts as local."}], "by_method_cm⁻¹": {"r²SCAN": 844, "HSE06": 862, "PBEsol": 834, "RPBE": 828}, "methods'_range_as_%_of_their_mean": 4.0}], "light_atoms_in_r²SCAN": [{"atom": "S#2", "neighbours_Å": {"N#1": 1.723, "Hf#5": 2.423, "Hf#6": 2.499, "Hf#4": 2.574, "O#8": 2.612, "O#9": 2.81, "O#10": 2.818, "O#11": 2.829, "O#12": 2.889, "O#13": 3.027}, "principal_axes": [{"axis": "-0.52 0.70 0.49", "force_constant_eV/Å²": 29.3, "own_wavenumber_cm⁻¹": 500, "quartiles_cm⁻¹": [340, 450, 620]}, {"axis": "0.83 0.55 0.09", "force_constant_eV/Å²": 14.2, "own_wavenumber_cm⁻¹": 347, "quartiles_cm⁻¹": [250, 320, 360]}, {"axis": "0.21 -0.46 0.87", "force_constant_eV/Å²": 10.9, "own_wavenumber_cm⁻¹": 304, "quartiles_cm⁻¹": [190, 300, 330]}]}, {"atom": "N#1", "neighbours_Å": {"S#2": 1.723, "Hf#3": 2.109, "Hf#4": 2.151, "Hf#5": 2.22, "O#7": 2.557}, "principal_axes": [{"axis": "-0.60 -0.73 -0.33", "force_constant_eV/Å²": 31.6, "own_wavenumber_cm⁻¹": 783, "quartiles_cm⁻¹": [840, 840, 840]}, {"axis": "-0.36 -0.12 0.92", "force_constant_eV/Å²": 18.0, "own_wavenumber_cm⁻¹": 592, "quartiles_cm⁻¹": [470, 630, 670]}, {"axis": "-0.71 0.68 -0.19", "force_constant_eV/Å²": 10.5, "own_wavenumber_cm⁻¹": 451, "quartiles_cm⁻¹": [350, 460, 500]}]}], "bonds_by_method_Å": {"N#1–S#2": {"r²SCAN": 1.723, "HSE06": 1.712, "PBEsol": 1.723, "RPBE": 1.738}}, "host_crystal": {"primitive_cell_Å": ["5.1136 0.0000 -0.0068", "0.0000 5.1816 0.0000", "-0.8647 0.0000 5.2237"], "supercell_matrices": {"96 sites": [[0, 0, -2], [2, 0, 1], [-1, -2, 0]]}}, "run_times": ["r²SCAN relaxation, force constants and local modes, in VASP, in the small cell (96 atoms): 2,191 s on 32 vCPUs (Intel Xeon).", "HSE06 relaxation and displacements, in VASP, in the small cell (96 atoms): 3,826 s on 32 vCPUs (AMD EPYC).", "PBEsol relaxation and displacements, in VASP, in the small cell (96 atoms): 508 s on 16 vCPUs (AMD EPYC).", "RPBE relaxation and displacements, in VASP, in the small cell (96 atoms): 864 s on 16 vCPUs (Intel Xeon).", "r²SCAN single point at another spin, in VASP, in the small cell (96 atoms): 223 s on 32 vCPUs (Intel Xeon)."]}